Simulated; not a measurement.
{"formula": "La3IO8", "space_group": "Cmcm", "property": "band gap", "method": {"name": "HSE06, without phonons or spin–orbit coupling, but for the values that name the coupling", "program": "dft", "known_error": "In our tests on crystals other than halides to which it gave 4 to 6 eV, HSE06 missed 14 measured band gaps by 0.4 eV on average, nearly always too narrow, and 28 edges of absorption by as much, either way."}, "notes": ["The change that spin–orbit coupling makes to the gap is from HSE06 made self-consistent with it."], "values": {"band_gap_eV": 4.25, "gap_type": "direct", "valence_top_at": "Γ", "conduction_bottom_at": "Γ", "least_direct_gap_eV": 4.25, "band_gap_with_spin_orbit_eV": 4.26, "least_direct_gap_with_spin_orbit_eV": 4.26}, "structure": {"cell": {"a": 8.856, "b": 12.495, "c": 6.198}, "sites": [["La", "4c", 0, 0.1035, 0.25], ["La", "8g", 0.2197, 0.3906, 0.25], ["I", "4c", 0, 0.6853, 0.25], ["O", "4c", 0, 0.5364, 0.25], ["O", "4c", 0, 0.8365, 0.25], ["O", "8e", 0.1587, 0, 0], ["O", "8f", 0, 0.307, 0.0522], ["O", "8g", 0.2143, 0.6916, 0.25]], "relaxed_in": "r²SCAN", "starting_structure": "a guess, made by putting other elements into another crystal's structure, and relaxing or resizing it with learned potentials"}, "ground_state": {"method": "r²SCAN", "program": "dft", "energy_above_hull_meV_per_atom": 0, "band_gap_eV": 3.19, "band_gap_with_spin_orbit_eV": 3.2, "magnetic_order": "none"}, "run_times": {"this_property": ["HSE06 single point with band energies (24 atoms, 3×3×3 k-mesh, bands at 5 k-points): 17 s on 16 vCPUs (AMD EPYC).", "HSE06 single point (24 atoms, 3×3×3 k-mesh): 26 s on 16 vCPUs (Intel Xeon).", "HSE06+SOC single point (24 atoms, 3×3×3 k-mesh): 4.8 min on 16 vCPUs (Intel Xeon).", "Together these used 88 vCPU-minutes."]}}